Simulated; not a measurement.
{"series": "Wet etching by H₂O₂ with NH₃, as an oxidant, with 3 further water molecules: MH₃–M′H₃", "what_changes": "the elements M and M′", "about": "These values are gathered from the members' own records, and the series may have further members that aren't given here. A pair of members is compared in the methods that have both. The methods disagree on it if two put it in opposite orders, each by more than any stated margin, and it's otherwise too close to tell if one is within that margin. Signs are counted likewise. A percentage is null where the mean size is within the margin. Agreement between methods doesn't show that they're right.", "quantities": [{"quantity": "the free-energy barrier at 25 °C, in kJ/mol, as the largest rise from the separate reactants, their complex or an intermediate", "methods_and_checks": ["Each cluster is a free molecule, whose name gives the bond that breaks after a dash, or as atoms 1 and 2 of its SMILES, and one step's rate isn't a film's etch rate. The functionals' values are def2-TZVPD single points by PySCF 2.15.1, in SMD water unless another continuum is named, on B3LYP-D4's structures, which a learned potential proposed, and with B3LYP-D4's vibrations. Any CCSD(T) is Psi4 1.11's DLPNO, with MP2's correction to the basis limit and ωB97M-V's solvation. The separate reactants are the cluster alone, and the etchant with its waters, each at 1 mol/L but for water, which is pure. Every method's barrier is along the path whose top is the lowest found by ωB97M-V, though it may start from a minimum beside that path, and every method's highest free energy is on that same path, which needn't be the lowest by the other methods. These calculations missed their check against measurements. ωB97M-V's barriers are 13 kJ/mol (17%) off on average for molecules in water, and order 49 of 53 clearly different pairs rightly, but its differences are about as far off as the measured ones are large. Against films' etch rates it's 27 kJ/mol (30%) off for Si, Ge and their compounds, and 44 (54%) too low for metals' oxides. It orders only 24 of 35 clear pairs of films rightly, and wrongly makes nitride faster than silica in dilute HF, and Ge slower than Si in H₂O₂.", "In our oxidations by peroxides, ωB97M-V is on average 14 kJ/mol (about 12% of the barrier) above CCSD(T) at 100 highest saddles whose O–O is over 1.7 Å, by up to 49, but on average level with it at 292 shorter ones. So a barrier with a long O–O is probably too high, and its choice between two mechanisms with unlike O–O lengths is unreliable.", "The products' complex is the lowest oxidised form that was found, which may lie further steps beyond the last saddle.", "The etchant's parts start together, and the cost of bringing them together from a dilute bath is left out."], "members": [{"member": "SiH₃–SiH₃", "note": "Oxidation in several steps. Its zero leaves out the coming together of NH₃ and H₂O₂ from a dilute bath, whose free energy is +3 kJ/mol by ωB97M-V at 1 mol/L, from three waters round each.", "ωB97M-V": 86.2, "PBE0-D3(BJ)": 76.7, "r²SCAN-D4": 54.3, "LC-ωPBE-D3(BJ)": 108.8, "CCSD(T)": 81.6, "ωB97M-V in C-PCM": 87.3}, {"member": "SiH₃–GeH₃", "note": "Oxidation in several steps. Its zero leaves out the coming together of NH₃ and H₂O₂ from a dilute bath, whose free energy is +3 kJ/mol by ωB97M-V at 1 mol/L, from three waters round each. Its record lists a doubt.", "ωB97M-V": 82.3, "PBE0-D3(BJ)": 73.8, "r²SCAN-D4": 52.3, "LC-ωPBE-D3(BJ)": 102.3, "ωB97M-V in C-PCM": 83.7}, {"member": "GeH₃–SiH₃", "note": "Oxidation in several steps. Its zero leaves out the coming together of NH₃ and H₂O₂ from a dilute bath, whose free energy is +3 kJ/mol by ωB97M-V at 1 mol/L, from three waters round each.", "ωB97M-V": 82.6, "PBE0-D3(BJ)": 73.8, "r²SCAN-D4": 54.0, "LC-ωPBE-D3(BJ)": 103.0, "ωB97M-V in C-PCM": 83.9}, {"member": "GeH₃–GeH₃", "note": "Oxidation in one step. Its zero leaves out the coming together of NH₃ and H₂O₂ from a dilute bath, whose free energy is +3 kJ/mol by ωB97M-V at 1 mol/L, from three waters round each.", "ωB97M-V": 147.1, "PBE0-D3(BJ)": 133.5, "r²SCAN-D4": 103.9, "LC-ωPBE-D3(BJ)": 171.8, "ωB97M-V in C-PCM": 147.0}], "agreement": {"margin": 4.0, "all methods": {"on_each_member's_sign": {"agree": 4, "disagree": 0}, "on_each_pair's_order": {"agree": 3, "disagree": 0, "too_close_to_tell": 3}}, "PBE0-D3(BJ) against ωB97M-V": {"on_each_member's_sign": {"agree": 4, "disagree": 0}, "on_each_pair's_order": {"agree": 3, "disagree": 0, "too_close_to_tell": 3}, "mean_difference": -10.1, "mean_absolute_difference_as_percent_of_the_mean_size": 10.1, "mean_absolute_difference_in_changes_between_members_as_percent_of_their_mean_size": 8.1}, "r²SCAN-D4 against ωB97M-V": {"on_each_member's_sign": {"agree": 4, "disagree": 0}, "on_each_pair's_order": {"agree": 3, "disagree": 0, "too_close_to_tell": 3}, "mean_difference": -33.4, "mean_absolute_difference_as_percent_of_the_mean_size": 33.6, "mean_absolute_difference_in_changes_between_members_as_percent_of_their_mean_size": 23.1}, "LC-ωPBE-D3(BJ) against ωB97M-V": {"on_each_member's_sign": {"agree": 4, "disagree": 0}, "on_each_pair's_order": {"agree": 3, "disagree": 0, "too_close_to_tell": 3}, "mean_difference": 21.9, "mean_absolute_difference_as_percent_of_the_mean_size": 22.0, "mean_absolute_difference_in_changes_between_members_as_percent_of_their_mean_size": 8.2}, "ωB97M-V in C-PCM against ωB97M-V": {"on_each_member's_sign": {"agree": 4, "disagree": 0}, "on_each_pair's_order": {"agree": 3, "disagree": 0, "too_close_to_tell": 3}, "mean_difference": 0.925, "mean_absolute_difference_as_percent_of_the_mean_size": 1.0, "mean_absolute_difference_in_changes_between_members_as_percent_of_their_mean_size": 2.4}}}, {"quantity": "the path's highest free energy above the separate reactants at 25 °C, in kJ/mol", "methods_and_checks": ["Each cluster is a free molecule, whose name gives the bond that breaks after a dash, or as atoms 1 and 2 of its SMILES, and one step's rate isn't a film's etch rate. The functionals' values are def2-TZVPD single points by PySCF 2.15.1, in SMD water unless another continuum is named, on B3LYP-D4's structures, which a learned potential proposed, and with B3LYP-D4's vibrations. Any CCSD(T) is Psi4 1.11's DLPNO, with MP2's correction to the basis limit and ωB97M-V's solvation. The separate reactants are the cluster alone, and the etchant with its waters, each at 1 mol/L but for water, which is pure. Every method's barrier is along the path whose top is the lowest found by ωB97M-V, though it may start from a minimum beside that path, and every method's highest free energy is on that same path, which needn't be the lowest by the other methods. These calculations missed their check against measurements. ωB97M-V's barriers are 13 kJ/mol (17%) off on average for molecules in water, and order 49 of 53 clearly different pairs rightly, but its differences are about as far off as the measured ones are large. Against films' etch rates it's 27 kJ/mol (30%) off for Si, Ge and their compounds, and 44 (54%) too low for metals' oxides. It orders only 24 of 35 clear pairs of films rightly, and wrongly makes nitride faster than silica in dilute HF, and Ge slower than Si in H₂O₂.", "In our oxidations by peroxides, ωB97M-V is on average 14 kJ/mol (about 12% of the barrier) above CCSD(T) at 100 highest saddles whose O–O is over 1.7 Å, by up to 49, but on average level with it at 292 shorter ones. So a barrier with a long O–O is probably too high, and its choice between two mechanisms with unlike O–O lengths is unreliable.", "The products' complex is the lowest oxidised form that was found, which may lie further steps beyond the last saddle.", "The etchant's parts start together, and the cost of bringing them together from a dilute bath is left out."], "members": [{"member": "SiH₃–SiH₃", "ωB97M-V": 86.2, "PBE0-D3(BJ)": 76.7, "r²SCAN-D4": 54.3, "LC-ωPBE-D3(BJ)": 108.8, "CCSD(T)": 81.6, "ωB97M-V in C-PCM": 87.3}, {"member": "SiH₃–GeH₃", "ωB97M-V": 82.3, "PBE0-D3(BJ)": 73.8, "r²SCAN-D4": 52.3, "LC-ωPBE-D3(BJ)": 102.3, "ωB97M-V in C-PCM": 83.7}, {"member": "GeH₃–SiH₃", "ωB97M-V": 82.6, "PBE0-D3(BJ)": 73.8, "r²SCAN-D4": 54.0, "LC-ωPBE-D3(BJ)": 103.0, "ωB97M-V in C-PCM": 83.9}, {"member": "GeH₃–GeH₃", "ωB97M-V": 147.1, "PBE0-D3(BJ)": 133.5, "r²SCAN-D4": 103.9, "LC-ωPBE-D3(BJ)": 171.8, "ωB97M-V in C-PCM": 147.0}], "agreement": {"margin": 4.0, "all methods": {"on_each_member's_sign": {"agree": 4, "disagree": 0}, "on_each_pair's_order": {"agree": 3, "disagree": 0, "too_close_to_tell": 3}}, "PBE0-D3(BJ) against ωB97M-V": {"on_each_member's_sign": {"agree": 4, "disagree": 0}, "on_each_pair's_order": {"agree": 3, "disagree": 0, "too_close_to_tell": 3}, "mean_difference": -10.1, "mean_absolute_difference_as_percent_of_the_mean_size": 10.1, "mean_absolute_difference_in_changes_between_members_as_percent_of_their_mean_size": 8.1}, "r²SCAN-D4 against ωB97M-V": {"on_each_member's_sign": {"agree": 4, "disagree": 0}, "on_each_pair's_order": {"agree": 3, "disagree": 0, "too_close_to_tell": 3}, "mean_difference": -33.4, "mean_absolute_difference_as_percent_of_the_mean_size": 33.6, "mean_absolute_difference_in_changes_between_members_as_percent_of_their_mean_size": 23.1}, "LC-ωPBE-D3(BJ) against ωB97M-V": {"on_each_member's_sign": {"agree": 4, "disagree": 0}, "on_each_pair's_order": {"agree": 3, "disagree": 0, "too_close_to_tell": 3}, "mean_difference": 21.9, "mean_absolute_difference_as_percent_of_the_mean_size": 22.0, "mean_absolute_difference_in_changes_between_members_as_percent_of_their_mean_size": 8.2}, "ωB97M-V in C-PCM against ωB97M-V": {"on_each_member's_sign": {"agree": 4, "disagree": 0}, "on_each_pair's_order": {"agree": 3, "disagree": 0, "too_close_to_tell": 3}, "mean_difference": 0.925, "mean_absolute_difference_as_percent_of_the_mean_size": 1.0, "mean_absolute_difference_in_changes_between_members_as_percent_of_their_mean_size": 2.4}}}]}